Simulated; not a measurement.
{"formula": "LiLaGeO4", "space_group": "Pbcn", "property": "Bader charges", "method": {"name": "r²SCAN, with Bader's analysis of the density", "program": "our DFT code", "known_error": "In our tests on over 100 crystals, our DFT code's and VASP's mean charges of an element differed by 0.01 e in the median, and by about 0.3 e at most, in perchlorates, where our DFT code's match a calculation with all the electrons."}, "notes": ["Sites are numbered by element in the order of the structure's list, and are given only where an element's atoms differ by 0.05 e or more.", "A Bader charge is not an oxidation state: in a salt it's usually smaller, and in an alloy it also counts how the atoms share the space.", "Our own script averages the atoms' charges, and gives any maximum of the density on a bond between two like atoms of a non-metal or metalloid to those atoms.", "The remaining notes are on the crystal's structure and ground state.", "The gap in r²SCAN is typically 20 to 30% too narrow, by our tests."], "values": {"mean_charges_e": {"Li": 0.9, "La": 2.21, "Ge": 2.43, "O": -1.38}, "charges_of_unlike_sites_e": {"O1": -1.42, "O2": -1.34}, "mean_basin_volumes_Å3": {"Li": 3.1, "La": 17.9, "Ge": 7.5, "O": 14.4}}, "structure": {"cell": {"a": 5.139, "b": 12.263, "c": 5.471}, "sites": [["Li", "4c", 0, 0.2342, 0.25], ["La", "4c", 0, 0.8889, 0.25], ["Ge", "4c", 0, 0.6139, 0.25], ["O", "8d", 0.1737, 0.2979, 0.5473], ["O", "8d", 0.2474, 0.4543, 0.9085]], "relaxed_in": "r²SCAN", "starting_structure": "a guess, made by putting other elements into another crystal's structure, and relaxing or resizing it with learned potentials"}, "ground_state": {"method": "r²SCAN", "program": "our DFT code", "energy_above_hull_meV_per_atom": 1, "magnetic_order": "none"}, "run_times": {"this_property": ["Our DFT code, r²SCAN single point with Bader charges (28 atoms, 120 k-points): 28 s on 16 vCPUs (Intel Xeon)."]}}